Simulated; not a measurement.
{"material": "amorphous Mg₅₅Si₄₅ oxynitride with 22% N", "family": "silicate, aluminate and oxynitride glasses", "design": {"Al": 0, "Mg": 55, "Sr": 0, "La": 0, "Y": 0, "Sc": 0, "Ta": 0, "Ti": 0, "nitrogen": 22}, "nominal_atomic_percent": {"Mg": 23.85, "Si": 19.51, "O": 44.18, "N": 12.46}, "method": "One small cell of this glass, which a learned potential quenched from the melt. r²SCAN in the DFT code relaxed the atoms without spin, in a cell whose volume the potential had set, and HSE06 was run on the result. A gap lies between a cell's highest filled and lowest empty levels at Γ, so tail and defect states count. The formation energy is from the elements' crystals and O₂ and N₂ molecules, with no correction. The quench is many orders of magnitude faster than any real melt's, and the glass has no hydrogen or pores, so a deposited film may be denser or lighter. This composition may crystallise, unmix or lose nitrogen when it is really melted.", "check_against_measurements": "None of these values has been checked against measurements.", "atoms_in_the_cell": {"Mg": 19, "N": 10, "O": 34, "Si": 15}, "shows_crystalline_order": false, "formation_energy_ev_per_atom": -2.468, "r2scan_gap_ev": 3.131, "hse06_gap_ev": 4.008, "relaxation": {"converged": true, "steps": 5, "energy_change_ev": -0.078, "largest_force_left_ev_per_angstrom": 0.042}, "structure_from_the_learned_potential": {"cubic_cell_side_angstrom": 9.753, "positions_angstrom": {"Mg": [[1.799, 3.145, 8.133], [4.977, 5.508, 7.486], [8.576, 1.949, 9.407], [6.994, 4.741, 4.604], [5.854, 5.727, 0.911], [5.02, 0.176, 8.179], [3.291, 7.72, 0.343], [1.559, 2.484, 1.274], [0.102, 6.144, 9.338], [3.219, 6.295, 3.015], [6.38, 2.577, 6.886], [8.013, 7.023, 6.424], [6.204, 7.484, 3.881], [1.503, 0.245, 8.816], [4.999, 0.607, 4.396], [5.137, 3.128, 2.486], [0.782, 2.027, 4.51], [6.682, 9.573, 1.605], [0.482, 8.175, 4.804]], "N": [[1.666, 4.496, 0.963], [7.188, 7.451, 1.333], [2.121, 6.548, 8.889], [4.151, 9.455, 6.194], [7.84, 6.4, 3.859], [3.714, 2.305, 1.028], [0.972, 6.501, 6.11], [0.074, 3.139, 2.685], [3.664, 4.203, 8.703], [1.398, 5.448, 3.618]], "O": [[8.348, 7.197, 8.456], [4.627, 4.819, 3.623], [1.819, 8.708, 7.285], [5.351, 2.066, 8.458], [6.014, 7.303, 6.054], [7.027, 3.194, 3.333], [4.252, 7.583, 4.204], [0.212, 4.5, 8.172], [1.594, 0.205, 4.95], [5.374, 4.084, 6.011], [0.743, 1.923, 9.373], [9.613, 8.286, 2.798], [8.588, 8.864, 5.655], [3.614, 6.82, 6.746], [4.773, 0.176, 2.277], [6.612, 1.054, 5.75], [2.266, 1.456, 7.212], [8.714, 1.291, 4.093], [7.854, 4.984, 6.425], [2.339, 7.813, 2.037], [5.828, 6.634, 8.908], [5.827, 3.808, 0.68], [4.175, 2.385, 4.247], [0.548, 8.815, 0.299], [0.306, 3.722, 5.706], [3.929, 6.013, 1.084], [3.507, 9.588, 9.639], [1.966, 0.539, 1.998], [2.753, 4.285, 5.613], [7.896, 1.472, 1.482], [9.321, 5.842, 1.581], [6.559, 9.223, 9.225], [6.758, 9.356, 3.709], [8.217, 2.656, 7.572]], "Si": [[8.443, 6.979, 2.439], [7.061, 7.66, 9.337], [8.98, 3.993, 7.014], [1.318, 5.076, 5.229], [4.642, 3.061, 9.547], [0.666, 4.735, 2.29], [3.572, 0.679, 1.338], [7.703, 0.228, 4.904], [4.171, 3.872, 4.899], [8.321, 2.356, 2.805], [4.502, 7.836, 5.791], [1.112, 8.793, 1.781], [2.044, 7.043, 7.291], [2.831, 5.237, 0.045], [2.508, 0.163, 6.297]]}}, "structure_relaxed_by_dft": {"cubic_cell_side_angstrom": 9.753, "positions_angstrom": {"Mg": [[1.776, 3.139, 8.196], [4.945, 5.498, 7.514], [8.546, 1.901, 9.39], [7.038, 4.752, 4.61], [5.856, 5.728, 0.914], [5.017, 0.185, 8.171], [3.382, 7.701, 0.338], [1.53, 2.453, 1.266], [0.112, 6.188, 9.338], [3.224, 6.293, 3.02], [6.389, 2.588, 6.885], [8.023, 7.038, 6.392], [6.227, 7.506, 3.907], [1.478, 0.202, 8.827], [4.98, 0.599, 4.382], [5.13, 3.163, 2.493], [0.74, 2.036, 4.514], [6.667, 9.575, 1.629], [0.464, 8.176, 4.794]], "N": [[1.652, 4.459, 0.928], [7.184, 7.44, 1.346], [2.146, 6.561, 8.898], [4.141, 9.459, 6.191], [7.883, 6.438, 3.913], [3.723, 2.294, 1.036], [0.991, 6.5, 6.087], [0.065, 3.125, 2.672], [3.675, 4.203, 8.713], [1.424, 5.403, 3.598]], "O": [[8.32, 7.188, 8.453], [4.629, 4.829, 3.634], [1.809, 8.702, 7.272], [5.37, 2.073, 8.466], [6.032, 7.359, 6.032], [7.027, 3.218, 3.33], [4.264, 7.583, 4.2], [0.225, 4.524, 8.173], [1.586, 0.23, 4.958], [5.385, 4.103, 6.025], [0.708, 1.881, 9.368], [9.639, 8.262, 2.79], [8.588, 8.89, 5.657], [3.631, 6.822, 6.738], [4.733, 0.114, 2.27], [6.597, 1.066, 5.753], [2.268, 1.454, 7.238], [8.695, 1.301, 4.091], [7.867, 5.004, 6.435], [2.354, 7.784, 2.011], [5.774, 6.693, 8.933], [5.83, 3.82, 0.688], [4.203, 2.399, 4.26], [0.522, 8.745, 0.28], [0.308, 3.732, 5.698], [3.93, 5.972, 1.1], [3.509, 9.58, 9.617], [1.948, 0.509, 1.937], [2.779, 4.303, 5.633], [7.856, 1.471, 1.485], [9.317, 5.832, 1.576], [6.569, 9.244, 9.234], [6.746, 9.381, 3.716], [8.229, 2.679, 7.564]], "Si": [[8.45, 6.963, 2.451], [7.056, 7.678, 9.342], [8.993, 4.019, 7.023], [1.335, 5.068, 5.216], [4.648, 3.064, 9.558], [0.673, 4.716, 2.267], [3.56, 0.662, 1.32], [7.691, 0.242, 4.909], [4.191, 3.888, 4.907], [8.303, 2.362, 2.795], [4.507, 7.847, 5.784], [1.117, 8.75, 1.749], [2.054, 7.038, 7.29], [2.827, 5.227, 0.045], [2.499, 0.172, 6.305]]}}, "run_times": ["a learned potential's quench at 7 K/ps in LAMMPS, 4 melts to a run, 4 runs (399 to 401 atoms): 3,818 to 4,095 s each on 4 vCPUs (AMD EPYC).", "a learned potential's quench of 6 small cells in LAMMPS (81 atoms): 373 s on 4 vCPUs (AMD EPYC).", "r²SCAN relaxation, 6 runs (78 to 81 atoms): 22 to 26 s each on 16 vCPUs (AMD EPYC, Intel Xeon).", "r²SCAN single point, 6 runs (78 to 81 atoms): 5 to 11 s each on 16 vCPUs (AMD EPYC, Intel Xeon).", "HSE06 single point, 6 runs (78 to 81 atoms): 19 to 24 s each on 16 vCPUs (AMD EPYC)."]}